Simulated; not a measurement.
{"material": "Pm-3m PdCu₃(111) on I-42m Cu₂HgSiTe₄(001)", "family": "metals on semiconductors and insulators", "design": {"substrate": "Cu2HgSiTe4", "film": "PdCu3", "fit": 1}, "method": "One abrupt interface between two stoichiometric slabs in vacuum, at 0 K, with the film strained to the substrate. Each crystal was relaxed beforehand in r²SCAN+rVV10 in VASP. The learned potential PET-MAD ranked its faces and endings, and with D3 chose the arrangement, and but for a ferromagnet set the film's thinning and inner displacements and each slab's far face, which DFT holds as they are. r²SCAN+rVV10 in our DFT code (PAW, 480 eV, dipole correction) relaxed up to 6 Å on each side of the interface, and the same atoms of each slab alone, for up to three pairs of endings. The values are those of the pair with the highest work of separation less what its two cuts cost in the potential. Band edges are those of the unstrained bulk crystals in HSE06, plus any spin–orbit shift from r²SCAN in VASP, lined up by the atoms' potentials in each slab's middle, and followed to the interface along any field there.", "check_against_measurements": {"summary": "The barriers were compared with published measurements on 249 pairs, whatever face was measured and with a pair's two barriers related by its measured gap, and were 0.45 eV off for electrons and 0.53 for holes (root mean square), with the largest misses on wide gaps. Their differences between two substrates under one metal beat predicting none, though for electrons only narrowly without the gaps of over 5 eV, but those between two metals on one substrate didn't: they were 0.44 eV off against 0.38, though 70% of those measured at 0.2 eV or more had the right sign. The works were compared with those of 62 pairs, mostly from liquid drops on ceramics or glass and then raised by 28% (the median by which the solid metals' calculated surface energies exceed their liquids' measured surface tensions), and were 0.76 J/m² too high on average, most of all on nitrides, SiC and diamond, and their differences were worse than predicting none (1.04 against 0.54 J/m²). The dipole is unchecked. Where two metals' barriers were calculated to differ by 0.65 eV or more, the measured difference was typically a third of that, so a ranking of metals is the calculation's, and may not hold in real contacts. The 25 electron barriers that were calculated at 0.6 eV or less, with 1.5 eV or more for holes, were 0.5 eV too low on average. About a fifth of the library was added after this comparison: most of its magnets, ordered alloys and semimetals, every crystal of over 24 atoms, and those with Pr, Nd or a noble gas. Eleven electron barriers with those metals, seven of them Cr's, were then 0.77 eV off, or 0.43 without Cr on BN, which was 2.2 eV too low. Three more were stopped unfinished.", "properties": {"electron barrier": {"bar": "missed, with an error in a change of substrate of 0.63 eV, against a bar of 0.40 and 1.31 for predicting no change", "least_change_taken_as_resolved": "0.65 eV"}, "hole barrier": {"bar": "missed, with an error in a change of substrate of 0.80 eV, against a bar of 0.40 and 1.71 for predicting no change", "least_change_taken_as_resolved": "0.8 eV"}}, "failed": {"a barrier's change between two metals on one substrate": "an error of 0.44 eV, against a bar of 0.40 and 0.38 for predicting no change", "work of separation": "an error in a change of 1.04 J/m², against a bar of 0.45 and 0.54 for predicting no change"}}, "warnings": ["Spin–orbit coupling may close or invert Cu₂HgSiTe₄'s gap, which these edges don't allow for, so they may be out by a few tenths of an eV.", "Nothing tests whether the two crystals would react, or whether this interface could be grown. Other faces, endings or oxygen contents can give very different values."], "caution": "Some of these results are doubtful; see the notes after them.", "substrate": {"formula": "Cu2HgSiTe4", "space_group": "I-42m", "lattice_lengths_A": [6.121, 6.121, 11.793], "face": "(001)", "cells_in_the_ending": 1, "outer_planes_before_relaxing": "Cu, Te₂ at 1.4 Å, HgSi at 2.9 Å", "hse06_gap_eV": 0.69, "spin_orbit_coupling_included": true, "bare_ionisation_energy_eV": 4.78, "bare_electron_affinity_eV": 4.09}, "film": {"formula": "PdCu3", "space_group": "Pm-3m", "lattice_lengths_A": [3.665, 3.665, 3.665], "face": "(111)", "cells_in_the_ending": 1, "outer_planes_before_relaxing": "PdCu₃, PdCu₃ at 2.1 Å", "bare_work_function_eV": 4.96}, "fit": "5 cells of PdCu₃(111) on 3 of Cu₂HgSiTe₄(001), with [1-21] along [110], in 112.4 Å² and 216 atoms; the film is strained by +0.2% and −3.6% in the plane and +1.3% along its normal", "values": {"electron_barrier_eV": 0.02, "hole_barrier_eV": 0.67, "work_of_separation_J_per_m2": 1.24, "shortest_distance_across_A": 2.37, "interface_dipole_eV": 0.84}, "standard_errors": {"electron_barrier_eV": 0.2, "hole_barrier_eV": 0.2}, "definitions": {"electron_barrier_eV": "The substrate's conduction edge less the Fermi level.", "hole_barrier_eV": "The Fermi level less the substrate's valence edge.", "work_of_separation_J_per_m2": "The energy to part the interface into two relaxed slabs, with the film still strained.", "shortest_distance_across_A": "The shortest distance between an atom of the substrate and one of the film.", "interface_dipole_eV": "How far joining raises the film's levels against the substrate's, from where a common vacuum level puts them.", "standard_errors": "Rough allowances for tied endings, a field in a slab or charge in r²SCAN's bands. They aren't statistical, and leave out the method's own error."}, "search": ["the learned potential PET-MAD, with D3's dispersion, relaxed 32 placings, and has a work of separation of 1.36 J/m² for this one", "Cu₂HgSiTe₄ ends, before relaxing and in one cell of its face, in Cu, Te₂ at 1.4 Å, HgSi at 2.9 Å", "PdCu₃ ends, before relaxing and in one cell of its face, in PdCu₃, PdCu₃ at 2.1 Å"], "other_endings": [], "bonding": "shortest distance across 2.37 Å (Cu–Cu, the film's atom first); contacts within 1.17 times their covalent radii and 0.7 Å of both atoms' shortest: Cu–Cu 7.1 per nm² at 2.37–2.90 Å, Pd–Cu 1.8 per nm² at 2.57–2.74 Å, Cu–Te 9.8 per nm² at 2.60–3.10 Å, Pd–Te 4.4 per nm² at 2.68–2.88 Å", "structure": {"cell_A": [[6.121, 6.121, 0.0], [-12.243, 6.121, 0.0], [0.0, 0.0, 48.0]], "symbols": "Cu Te Te Hg Si Te Te Cu Cu Te Te Hg Si Te Te Cu Cu Te Te Hg Si Te Te Cu Cu Te Te Hg Si Te Te Cu Cu Te Te Hg Si Te Te Cu Cu Te Te Hg Si Te Te Cu Cu Te Te Hg Si Te Te Cu Cu Te Te Hg Si Te Te Cu Cu Te Te Hg Si Te Te Cu Cu Te Te Hg Si Te Te Cu Cu Te Te Hg Si Te Te Cu Cu Te Te Hg Si Te Te Cu Pd Cu Cu Cu Pd Cu Cu Cu Pd Cu Cu Cu Pd Cu Cu Cu Pd Cu Cu Cu Pd Cu Cu Cu Pd Cu Cu Cu Pd Cu Cu Cu Pd Cu Cu Cu Pd Cu Cu Cu Pd Cu Cu Cu Pd Cu Cu Cu Pd Cu Cu Cu Pd Cu Cu Cu Pd Cu Cu Cu Pd Cu Cu Cu Pd Cu Cu Cu Pd Cu Cu Cu Pd Cu Cu Cu Pd Cu Cu Cu Pd Cu Cu Cu Pd Cu Cu Cu Pd Cu Cu Cu Pd Cu Cu Cu Pd Cu Cu Cu Pd Cu Cu Cu Pd Cu Cu Cu Pd Cu Cu Cu Pd Cu Cu Cu Pd Cu Cu Cu", "substrate_atoms": 96, "positions_from_the_learned_potential_A": [[-3.06, 6.17, 7.0], [-4.93, 10.75, 7.03], [-1.15, 7.65, 7.03], [-3.07, 9.17, 8.53], [-6.12, 6.12, 8.69], [-7.56, 4.71, 10.25], [-4.7, 7.53, 10.25], [-0.0, 9.18, 11.6], [-9.18, 6.12, 11.6], [-1.66, 7.78, 12.95], [-4.46, 10.58, 12.95], [-6.12, 6.12, 14.55], [-3.06, 9.18, 14.55], [-4.46, 7.78, 16.14], [-7.78, 4.46, 16.14], [-3.06, 6.12, 17.5], [-6.12, 9.18, 17.5], [-4.72, 10.84, 18.85], [-1.4, 7.52, 18.85], [-3.06, 9.18, 20.44], [-6.12, 6.12, 20.44], [-7.52, 4.72, 22.04], [-4.72, 7.52, 22.04], [-0.0, 9.18, 23.39], [-9.18, 6.12, 23.39], [-1.62, 7.76, 24.79], [-4.44, 10.57, 24.72], [-5.83, 6.34, 26.36], [-2.94, 9.29, 26.32], [-4.48, 8.18, 28.08], [-7.81, 4.8, 27.88], [-5.67, 10.49, 28.49], [-9.18, 6.17, 7.0], [1.2, 4.62, 7.03], [-7.27, 7.65, 7.03], [-9.19, 9.17, 8.53], [-6.12, 12.24, 8.69], [4.69, 4.71, 10.25], [-10.82, 7.53, 10.25], [-6.12, 9.18, 11.6], [3.06, 6.12, 11.6], [-7.78, 7.78, 12.95], [1.66, 4.46, 12.95], [0.0, 0.0, 14.55], [3.06, 3.06, 14.55], [1.66, 1.66, 16.14], [-7.78, 10.58, 16.14], [-9.18, 6.12, 17.5], [0.0, 3.06, 17.5], [1.4, 4.72, 18.85], [-7.52, 7.52, 18.85], [3.06, 3.06, 20.44], [0.0, 0.0, 20.44], [4.72, 4.72, 22.04], [-10.84, 7.52, 22.04], [-6.12, 9.18, 23.39], [3.06, 6.12, 23.39], [-7.76, 7.76, 24.75], [1.67, 4.42, 24.76], [-6.34, 11.97, 26.33], [-9.3, 8.99, 26.34], [1.44, 1.51, 27.99], [4.03, 4.4, 28.09], [-0.43, 3.18, 28.37], [3.06, 6.17, 7.0], [-4.93, 4.62, 7.03], [-1.15, 1.53, 7.03], [-3.07, 3.05, 8.53], [-0.0, 6.12, 8.69], [-1.43, 4.71, 10.25], [1.43, 7.53, 10.25], [-0.0, 3.06, 11.6], [-3.06, 6.12, 11.6], [-1.66, 1.66, 12.95], [-4.46, 4.46, 12.95], [0.0, 6.12, 14.55], [-3.06, 3.06, 14.55], [1.66, 7.78, 16.14], [-1.66, 4.46, 16.14], [3.06, 6.12, 17.5], [-0.0, 9.18, 17.5], [-4.72, 4.72, 18.85], [-1.4, 1.4, 18.85], [-3.06, 3.06, 20.44], [0.0, 6.12, 20.44], [-1.4, 4.72, 22.04], [1.4, 7.52, 22.04], [-0.0, 3.06, 23.39], [-3.06, 6.12, 23.39], [-1.63, 1.64, 24.77], [-4.47, 4.45, 24.73], [-0.01, 5.97, 26.43], [-3.07, 3.05, 26.35], [1.82, 7.59, 27.97], [-2.21, 4.89, 27.99], [-5.81, 3.42, 28.49], [3.85, 5.53, 41.0], [-4.08, 10.42, 40.95], [-6.56, 9.81, 40.94], [-12.07, 6.17, 40.95], [-5.5, 10.88, 38.85], [2.47, 5.98, 38.86], [4.9, 6.58, 38.85], [-7.95, 10.27, 38.86], [-7.51, 8.87, 36.75], [-6.9, 11.32, 36.74], [2.9, 4.58, 36.73], [-5.06, 9.48, 36.73], [3.95, 5.64, 34.62], [-4.0, 10.53, 34.63], [-6.45, 9.93, 34.63], [-11.96, 6.26, 34.63], [-5.39, 10.99, 32.52], [2.55, 6.08, 32.51], [-1.13, 0.58, 32.51], [-7.84, 10.35, 32.51], [-7.4, 8.99, 30.25], [-6.83, 11.46, 30.46], [-10.5, 5.85, 30.3], [-4.91, 9.51, 30.52], [-5.94, 3.08, 41.0], [-1.63, 1.85, 40.95], [2.01, 7.36, 40.94], [-3.5, 3.73, 40.95], [-3.05, 2.31, 38.85], [-1.21, 9.65, 38.86], [-4.89, 4.14, 38.85], [0.62, 7.82, 38.86], [1.06, 6.42, 36.75], [-4.45, 2.75, 36.74], [-0.78, 8.26, 36.73], [3.51, 7.03, 36.73], [-5.84, 3.19, 34.62], [-1.56, 1.97, 34.63], [2.12, 7.47, 34.63], [-3.39, 3.8, 34.62], [-2.95, 2.41, 32.5], [-7.26, 3.64, 32.53], [-4.78, 4.25, 32.49], [0.72, 7.91, 32.53], [1.15, 6.52, 30.39], [-4.38, 2.86, 30.41], [-1.89, 3.46, 30.39], [3.61, 7.14, 30.36], [-1.05, 4.31, 41.0], [-8.98, 9.2, 40.95], [0.78, 2.47, 40.94], [1.39, 4.95, 40.95], [1.85, 3.53, 38.85], [-2.43, 4.75, 38.86], [0.0, 5.36, 38.85], [-0.61, 2.93, 38.86], [-0.16, 1.52, 36.75], [0.45, 3.97, 36.74], [-2.0, 3.36, 36.73], [-9.96, 8.26, 36.73], [-0.95, 4.41, 34.62], [-8.9, 9.31, 34.63], [0.89, 2.58, 34.63], [1.5, 5.03, 34.63], [1.95, 3.62, 32.53], [-2.36, 4.86, 32.49], [0.11, 5.48, 32.53], [-0.5, 3.01, 32.52], [-0.06, 1.62, 30.38], [0.53, 4.09, 30.47], [2.97, 4.71, 30.45], [-9.83, 8.32, 30.39], [-9.62, 6.76, 41.0], [-5.3, 5.53, 40.95], [-7.79, 4.91, 40.94], [-7.18, 7.4, 40.95], [-6.72, 5.98, 38.85], [-11.0, 7.2, 38.86], [-8.57, 7.81, 38.85], [-9.18, 5.37, 38.86], [-2.61, 10.09, 36.75], [-8.12, 6.42, 36.74], [-10.57, 5.81, 36.73], [-6.28, 4.58, 36.73], [-9.51, 6.86, 34.61], [-5.23, 5.64, 34.62], [-7.68, 5.03, 34.63], [-7.07, 7.49, 34.63], [-6.63, 6.1, 32.54], [-10.91, 7.3, 32.5], [-8.46, 7.92, 32.47], [-9.08, 5.46, 32.47], [-2.49, 10.2, 30.31], [-8.04, 6.54, 30.4], [-5.59, 7.12, 30.43], [-6.18, 4.7, 30.48], [-4.72, 7.98, 41.0], [-0.41, 6.75, 40.95], [-2.89, 6.14, 40.94], [-2.28, 8.62, 40.95], [-1.83, 7.2, 38.85], [-6.1, 8.43, 38.86], [-3.67, 9.03, 38.85], [-4.28, 6.6, 38.86], [-3.83, 5.2, 36.75], [-3.22, 7.65, 36.74], [-5.67, 7.03, 36.73], [-1.39, 5.81, 36.73], [-4.62, 8.08, 34.6], [-0.34, 6.87, 34.63], [-2.79, 6.25, 34.62], [-2.17, 8.69, 34.63], [-1.74, 7.31, 32.5], [-6.05, 8.54, 32.5], [-3.54, 9.15, 32.51], [-4.17, 6.68, 32.47], [-3.74, 5.28, 30.27], [-3.11, 7.72, 30.35], [-0.68, 8.36, 30.44], [-1.27, 5.9, 30.43]], "relaxed_positions_A": [[-3.06, 6.17, 7.0], [-4.93, 10.75, 7.03], [-1.15, 7.65, 7.03], [-3.07, 9.17, 8.53], [-6.12, 6.12, 8.69], [-7.56, 4.71, 10.25], [-4.7, 7.53, 10.25], [0.0, 9.18, 11.6], [-9.18, 6.12, 11.6], [-1.66, 7.78, 12.95], [-4.46, 10.58, 12.95], [-6.12, 6.12, 14.55], [-3.06, 9.18, 14.55], [-4.46, 7.78, 16.14], [-7.78, 4.46, 16.14], [-3.06, 6.12, 17.5], [-6.12, 9.18, 17.5], [-4.72, 10.84, 18.85], [-1.4, 7.52, 18.85], [-3.06, 9.18, 20.44], [-6.12, 6.12, 20.44], [-7.52, 4.72, 22.04], [-4.72, 7.52, 22.04], [0.0, 9.18, 23.39], [-9.18, 6.12, 23.39], [-1.64, 7.77, 24.74], [-4.44, 10.57, 24.68], [-5.78, 6.35, 26.35], [-2.94, 9.3, 26.3], [-4.44, 8.14, 28.11], [-7.85, 4.86, 27.85], [-5.79, 10.31, 28.49], [-9.18, 6.17, 7.0], [1.2, 4.62, 7.03], [-7.27, 7.65, 7.03], [-9.19, 9.17, 8.53], [-6.12, 12.24, 8.69], [4.69, 4.71, 10.25], [-10.82, 7.53, 10.25], [-6.12, 9.18, 11.6], [3.06, 6.12, 11.6], [-7.78, 7.78, 12.95], [1.66, 4.46, 12.95], [0.0, 0.0, 14.55], [3.06, 3.06, 14.55], [1.66, 1.66, 16.14], [-7.78, 10.58, 16.14], [-9.18, 6.12, 17.5], [0.0, 3.06, 17.5], [1.4, 4.72, 18.85], [-7.52, 7.52, 18.85], [3.06, 3.06, 20.44], [0.0, 0.0, 20.44], [4.72, 4.72, 22.04], [-10.84, 7.52, 22.04], [-6.12, 9.18, 23.39], [3.06, 6.12, 23.39], [-7.76, 7.76, 24.75], [1.66, 4.43, 24.72], [-6.29, 11.96, 26.33], [-9.28, 9.06, 26.34], [1.5, 1.47, 27.98], [3.99, 4.55, 28.1], [-0.31, 3.19, 28.38], [3.06, 6.17, 7.0], [-4.93, 4.62, 7.03], [-1.15, 1.53, 7.03], [-3.07, 3.05, 8.53], [-0.0, 6.12, 8.69], [-1.43, 4.71, 10.25], [1.43, 7.53, 10.25], [0.0, 3.06, 11.6], [-3.06, 6.12, 11.6], [-1.66, 1.66, 12.95], [-4.46, 4.46, 12.95], [0.0, 6.12, 14.55], [-3.06, 3.06, 14.55], [1.66, 7.78, 16.14], [-1.66, 4.46, 16.14], [3.06, 6.12, 17.5], [0.0, 9.18, 17.5], [-4.72, 4.72, 18.85], [-1.4, 1.4, 18.85], [-3.06, 3.06, 20.44], [0.0, 6.12, 20.44], [-1.4, 4.72, 22.04], [1.4, 7.52, 22.04], [0.0, 3.06, 23.39], [-3.06, 6.12, 23.39], [-1.63, 1.63, 24.77], [-4.47, 4.45, 24.7], [-0.07, 5.97, 26.31], [-3.1, 3.04, 26.34], [1.66, 7.62, 27.92], [-2.14, 4.83, 28.03], [-5.92, 3.43, 28.52], [3.87, 5.54, 41.07], [-4.06, 10.43, 41.02], [-6.54, 9.82, 41.01], [-12.05, 6.18, 41.02], [-5.48, 10.88, 38.92], [2.49, 5.98, 38.93], [4.92, 6.59, 38.93], [-7.93, 10.28, 38.93], [-7.49, 8.87, 36.82], [-6.88, 11.32, 36.81], [2.92, 4.59, 36.8], [-5.04, 9.49, 36.81], [3.97, 5.64, 34.67], [-3.98, 10.54, 34.68], [-6.43, 9.93, 34.68], [-11.95, 6.26, 34.68], [-5.38, 10.99, 32.56], [2.57, 6.09, 32.56], [-1.11, 0.59, 32.54], [-7.83, 10.35, 32.55], [-7.39, 9.0, 30.29], [-6.8, 11.45, 30.48], [-10.47, 5.87, 30.36], [-4.89, 9.54, 30.55], [-5.92, 3.09, 41.07], [-1.61, 1.86, 41.02], [2.03, 7.37, 41.01], [-3.48, 3.73, 41.02], [-3.03, 2.31, 38.92], [-1.19, 9.65, 38.93], [-4.87, 4.14, 38.93], [0.64, 7.83, 38.93], [1.08, 6.43, 36.82], [-4.43, 2.75, 36.81], [-0.76, 8.26, 36.8], [3.53, 7.04, 36.81], [-5.83, 3.2, 34.68], [-1.54, 1.97, 34.68], [2.14, 7.48, 34.68], [-3.38, 3.8, 34.67], [-2.94, 2.42, 32.53], [-7.25, 3.65, 32.57], [-4.77, 4.26, 32.53], [0.74, 7.92, 32.57], [1.17, 6.54, 30.4], [-4.36, 2.87, 30.42], [-1.87, 3.46, 30.41], [3.63, 7.13, 30.42], [-1.03, 4.31, 41.07], [-8.95, 9.2, 41.02], [0.8, 2.47, 41.01], [1.42, 4.96, 41.02], [1.87, 3.54, 38.92], [-2.41, 4.76, 38.93], [0.02, 5.37, 38.93], [-0.58, 2.93, 38.93], [-0.14, 1.53, 36.82], [0.47, 3.98, 36.81], [-1.98, 3.36, 36.8], [-9.94, 8.26, 36.81], [-0.93, 4.42, 34.67], [-8.88, 9.31, 34.69], [0.91, 2.58, 34.68], [1.52, 5.03, 34.69], [1.97, 3.62, 32.57], [-2.34, 4.86, 32.52], [0.13, 5.49, 32.56], [-0.49, 3.02, 32.55], [-0.04, 1.62, 30.4], [0.55, 4.1, 30.5], [2.99, 4.7, 30.5], [-9.83, 8.34, 30.42], [-9.6, 6.76, 41.07], [-5.28, 5.53, 41.02], [-7.77, 4.92, 41.01], [-7.15, 7.4, 41.02], [-6.7, 5.98, 38.92], [-10.98, 7.21, 38.93], [-8.55, 7.81, 38.93], [-9.15, 5.38, 38.93], [-2.59, 10.1, 36.82], [-8.1, 6.43, 36.81], [-10.55, 5.81, 36.8], [-6.26, 4.59, 36.81], [-9.49, 6.87, 34.66], [-5.21, 5.64, 34.68], [-7.66, 5.03, 34.68], [-7.06, 7.49, 34.69], [-6.62, 6.11, 32.58], [-10.89, 7.3, 32.54], [-8.44, 7.93, 32.5], [-9.06, 5.47, 32.51], [-2.46, 10.2, 30.3], [-8.02, 6.55, 30.44], [-5.58, 7.13, 30.47], [-6.16, 4.72, 30.53], [-4.7, 7.99, 41.07], [-0.39, 6.76, 41.02], [-2.87, 6.14, 41.01], [-2.26, 8.63, 41.02], [-1.81, 7.21, 38.92], [-6.08, 8.43, 38.93], [-3.65, 9.04, 38.93], [-4.26, 6.6, 38.93], [-3.81, 5.2, 36.82], [-3.2, 7.65, 36.81], [-5.65, 7.04, 36.8], [-1.37, 5.81, 36.81], [-4.6, 8.09, 34.66], [-0.32, 6.87, 34.68], [-2.77, 6.25, 34.67], [-2.15, 8.7, 34.69], [-1.72, 7.31, 32.55], [-6.03, 8.55, 32.54], [-3.52, 9.15, 32.55], [-4.16, 6.68, 32.51], [-3.72, 5.29, 30.29], [-3.09, 7.74, 30.41], [-0.66, 8.37, 30.51], [-1.26, 5.91, 30.45]], "largest_force_eV_per_A": 0.031}, "notes_on_the_results": {"known_limit": "An outer plane is only partly filled on Cu₂HgSiTe₄(001) (which keeps Cu of a plane of Cu₂). Such a face's bare levels may be far from a real surface's, and so may the line-up where the crystals hardly bond. Against measurements of liquid metals on crystals with a gap, this method's works of separation did worse than predicting no change. They are those of ideal, clean faces, and can be many times the measured ones, above all on diamond, SiC and nitrides. Our DFT code often warns that a k-mesh, which is shifted off Γ, lacks the crystal's symmetry. For 107 bulk crystals with that warning, the HSE06 gaps were within 0.1 eV of VASP's. Its effect on the slabs is untested. ", "warnings": ["The Fermi level has reached r²SCAN's own conduction band, whose carriers hold it back, so the barriers are less sure. The edges are read just behind the relaxed atoms.", "The interface has rearranged, moving an atom of Cu in Cu₂HgSiTe₄ by 1.4 Å. The work includes that, and another search could end elsewhere."]}, "run_times": ["structure search with the learned potential PET-MAD and D3 (216 atoms): 472 s on 16 vCPUs (AMD EPYC).", "r²SCAN+rVV10 potentials and edges of a bulk crystal in our DFT code (8 atoms): 10 s on 16 vCPUs (AMD EPYC).", "HSE06 band edges of a bulk crystal in our DFT code (8 atoms): 24 s on 16 vCPUs (AMD EPYC).", "r²SCAN+rVV10 relaxation of a slab in our DFT code, 3 runs (96 to 216 atoms): 146 to 961 s each on 16 vCPUs (AMD EPYC, Intel Xeon).", "r²SCAN+rVV10 single point of a slab in our DFT code (216 atoms): 483 s on 60 vCPUs (AMD EPYC).", "r²SCAN+rVV10 single point of a slab in our DFT code, 2 runs (96 to 120 atoms): 231 to 464 s each on 16 vCPUs (AMD EPYC, Intel Xeon)."]}